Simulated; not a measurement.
{"formula": "ScAs3S6", "space_group": "P2_1/m", "property": "band gap", "method": {"name": "HSE06, without phonons or spin–orbit coupling, but for the values that name the coupling", "program": "dft", "known_error": "In our tests on 150 semiconductors to which it gave 1 to 4 eV, HSE06 missed the measured gap by 0.3 eV on average, and was up to about 1 eV too narrow in ionic ones."}, "notes": ["HSE06's band edges were sought on its k-mesh, at points where the ground state's bands lie at or near their edges, and where its own levels pointed to a narrower gap. So a place that symmetry doesn't fix is usually taken from those bands, and is only rough.", "Coordinates of k are in the reciprocal axes of the conventional cell."], "values": {"band_gap_eV": 1.26, "gap_type": "direct", "valence_top_at": "near k = (0.16, 0, 0.17)", "conduction_bottom_at": "near k = (0.16, 0, 0.17)", "least_direct_gap_eV": 1.26, "band_gap_with_spin_orbit_eV": 1.26}, "structure": {"cell": {"a": 10.921, "b": 3.531, "c": 11.407, "beta": 101.94}, "sites": [["Sc", "2e", 0.1827, 0.25, 0.0266], ["As", "2e", 0.3308, 0.25, 0.426], ["As", "2e", 0.6021, 0.25, 0.1546], ["As", "2e", 0.9607, 0.25, 0.72], ["S", "2e", 0.1191, 0.25, 0.4318], ["S", "2e", 0.2558, 0.25, 0.7905], ["S", "2e", 0.6226, 0.25, 0.4379], ["S", "2e", 0.6296, 0.25, 0.9642], ["S", "2e", 0.7835, 0.25, 0.7922], ["S", "2e", 0.9636, 0.25, 0.1042]], "relaxed_in": "r²SCAN+rVV10", "starting_structure": "a guess, made by putting other elements into a known structure and scaling its cell"}, "ground_state": {"method": "r²SCAN+rVV10", "program": "dft", "energy_above_hull_meV_per_atom": 63, "band_gap_eV": 0.75, "magnetic_order": "none"}, "notes_on_the_results": {"notes": ["Spin–orbit coupling doesn't change the gap in r²SCAN on this structure, and so is taken not to change HSE06's."]}, "run_times": {"this_property": ["HSE06 single point with band energies (20 atoms, 32 k-points, bands at 3 k-points): 31 s on 32 vCPUs (AMD EPYC).", "r²SCAN single point (20 atoms, 24 k-points): 11 s on 4 vCPUs (AMD EPYC).", "r²SCAN single point (20 atoms, 96 k-points): 8 s on 16 vCPUs (AMD EPYC).", "r²SCAN single point with band energies, 3 runs (20 atoms, 56 k-points): from 7 s (bands at 12 k-points) to 19 s (bands at 111 k-points) on 16 vCPUs (AMD EPYC), summing to 34 s.", "r²SCAN+SOC single point with band energies (20 atoms, 32 k-points, with a search for the band edges over many further k-points): 25 s on 16 vCPUs (AMD EPYC).", "Together these used 35 vCPU-minutes.", "Of these, the runs added for a study of the band edges with spin–orbit coupling (methods run: r²SCAN, r²SCAN+SOC) used 19 vCPU-minutes.", "A calculation may also rest on runs that weren't added for it."]}}